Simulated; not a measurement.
{"series": "Paramagnetic pairs with C on a site of N in orthorhombic Si₂N₂O, at the charge 0", "what_changes": "its partner (a small v is a vacancy)", "about": "These values are gathered from the members' own records, and the series may have further members that aren't given here. A pair of members is compared in the methods that have both. The methods disagree on it if two put it in opposite orders, each by more than any stated margin, and it's otherwise too close to tell if one is within that margin. Signs are counted likewise. A percentage is null where the mean size is within the margin. Agreement between methods doesn't show that they're right.", "quantities": [{"quantity": "the principal hyperfine coupling of ¹⁴N, for the shell and along the axis where it's largest in HSE06, in MHz", "methods_and_checks": ["These are calculated by DFT in VASP, in HSE06, a dielectric-dependent PBE0, r²SCAN and PBEsol, all at HSE06's static structure, with no spin–orbit coupling. Even in the hybrids, a small isotropic part can be off by tens of per cent or more for that reason, as each record's tests on radicals show. Each cell has one k-point. For the same spin density a coupling goes as 1/S. Against measured couplings, HSE06's median error in size was 7% for nuclei other than transition-metal guests' own, which passed our check, and 39% for those, which missed it: d³ and d⁵ ions were too small, and the d⁷ and d⁸ ions of Co, Ni and Cu too large."], "members": [{"member": "C_N, S = 1", "HSE06": 5.39, "DD-PBE0": 5.36, "r²SCAN": 6.14, "PBEsol": 5.65}, {"member": "v_O, S = 1/2", "HSE06": 11.6, "DD-PBE0": 11.6, "r²SCAN": 13.2, "PBEsol": 11.9}], "agreement": {"margin": 1.0, "all methods": {"on_each_member's_sign": {"agree": 2, "disagree": 0}, "on_each_pair's_order": {"agree": 1, "disagree": 0}}, "DD-PBE0 against HSE06": {"on_each_member's_sign": {"agree": 2, "disagree": 0}, "on_each_pair's_order": {"agree": 1, "disagree": 0}, "mean_difference": -0.015, "mean_absolute_difference_as_percent_of_the_mean_size": 0.2, "mean_absolute_difference_in_changes_between_members_as_percent_of_their_mean_size": 0.5}, "r²SCAN against HSE06": {"on_each_member's_sign": {"agree": 2, "disagree": 0}, "on_each_pair's_order": {"agree": 1, "disagree": 0}, "mean_difference": 1.17, "mean_absolute_difference_as_percent_of_the_mean_size": 13.8, "mean_absolute_difference_in_changes_between_members_as_percent_of_their_mean_size": 13.7}, "PBEsol against HSE06": {"on_each_member's_sign": {"agree": 2, "disagree": 0}, "on_each_pair's_order": {"agree": 1, "disagree": 0}, "mean_difference": 0.28, "mean_absolute_difference_as_percent_of_the_mean_size": 3.3, "mean_absolute_difference_in_changes_between_members_as_percent_of_their_mean_size": 0.6}}}, {"quantity": "the principal hyperfine coupling of ¹⁷O, for the shell and along the axis where it's largest in HSE06, in MHz", "methods_and_checks": ["These are calculated by DFT in VASP, in HSE06, a dielectric-dependent PBE0, r²SCAN and PBEsol, all at HSE06's static structure, with no spin–orbit coupling. Even in the hybrids, a small isotropic part can be off by tens of per cent or more for that reason, as each record's tests on radicals show. Each cell has one k-point. For the same spin density a coupling goes as 1/S. Against measured couplings, HSE06's median error in size was 7% for nuclei other than transition-metal guests' own, which passed our check, and 39% for those, which missed it: d³ and d⁵ ions were too small, and the d⁷ and d⁸ ions of Co, Ni and Cu too large."], "members": [{"member": "C_N, S = 1", "HSE06": -15.4, "DD-PBE0": -15.4, "r²SCAN": -16.5, "PBEsol": -15.1}, {"member": "v_O, S = 1/2", "HSE06": -11.1, "DD-PBE0": -11.1, "r²SCAN": -12.4, "PBEsol": -11.0}], "agreement": {"margin": 1.0, "all methods": {"on_each_member's_sign": {"agree": 2, "disagree": 0}, "on_each_pair's_order": {"agree": 1, "disagree": 0}}, "DD-PBE0 against HSE06": {"on_each_member's_sign": {"agree": 2, "disagree": 0}, "on_each_pair's_order": {"agree": 1, "disagree": 0}, "mean_difference": 0.0, "mean_absolute_difference_as_percent_of_the_mean_size": 0.0, "mean_absolute_difference_in_changes_between_members_as_percent_of_their_mean_size": 0.0}, "r²SCAN against HSE06": {"on_each_member's_sign": {"agree": 2, "disagree": 0}, "on_each_pair's_order": {"agree": 1, "disagree": 0}, "mean_difference": -1.2, "mean_absolute_difference_as_percent_of_the_mean_size": 9.1, "mean_absolute_difference_in_changes_between_members_as_percent_of_their_mean_size": 4.7}, "PBEsol against HSE06": {"on_each_member's_sign": {"agree": 2, "disagree": 0}, "on_each_pair's_order": {"agree": 1, "disagree": 0}, "mean_difference": 0.2, "mean_absolute_difference_as_percent_of_the_mean_size": 1.5, "mean_absolute_difference_in_changes_between_members_as_percent_of_their_mean_size": 4.7}}}, {"quantity": "the principal hyperfine coupling of ²⁹Si, for the shell and along the axis where it's largest in HSE06, in MHz", "methods_and_checks": ["These are calculated by DFT in VASP, in HSE06, a dielectric-dependent PBE0, r²SCAN and PBEsol, all at HSE06's static structure, with no spin–orbit coupling. Even in the hybrids, a small isotropic part can be off by tens of per cent or more for that reason, as each record's tests on radicals show. Each cell has one k-point. For the same spin density a coupling goes as 1/S. Against measured couplings, HSE06's median error in size was 7% for nuclei other than transition-metal guests' own, which passed our check, and 39% for those, which missed it: d³ and d⁵ ions were too small, and the d⁷ and d⁸ ions of Co, Ni and Cu too large."], "members": [{"member": "C_N, S = 1", "HSE06": 33.6, "DD-PBE0": 35.1, "r²SCAN": 34.2, "PBEsol": 26.6}, {"member": "v_O, S = 1/2", "HSE06": 41.0, "DD-PBE0": 43.5, "r²SCAN": 40.2, "PBEsol": 27.8}], "agreement": {"margin": 1.0, "all methods": {"on_each_member's_sign": {"agree": 2, "disagree": 0}, "on_each_pair's_order": {"agree": 1, "disagree": 0}}, "DD-PBE0 against HSE06": {"on_each_member's_sign": {"agree": 2, "disagree": 0}, "on_each_pair's_order": {"agree": 1, "disagree": 0}, "mean_difference": 2.0, "mean_absolute_difference_as_percent_of_the_mean_size": 5.4, "mean_absolute_difference_in_changes_between_members_as_percent_of_their_mean_size": 13.5}, "r²SCAN against HSE06": {"on_each_member's_sign": {"agree": 2, "disagree": 0}, "on_each_pair's_order": {"agree": 1, "disagree": 0}, "mean_difference": -0.1, "mean_absolute_difference_as_percent_of_the_mean_size": 1.9, "mean_absolute_difference_in_changes_between_members_as_percent_of_their_mean_size": 18.9}, "PBEsol against HSE06": {"on_each_member's_sign": {"agree": 2, "disagree": 0}, "on_each_pair's_order": {"agree": 1, "disagree": 0}, "mean_difference": -10.1, "mean_absolute_difference_as_percent_of_the_mean_size": 27.1, "mean_absolute_difference_in_changes_between_members_as_percent_of_their_mean_size": 83.8}}}]}